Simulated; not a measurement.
{"series": "Reactions with Si2H6 in the gas: exchange of ligands, by its Si–H, at a precursor's hfac", "what_changes": "the precursor, which may be a fragment of one or the product of its earlier exchanges, and may never have been made", "about": "These values are gathered from the members' own records, and the series may have further members that aren't given here. A pair of members is compared in the methods that have both. The methods disagree on it if two put it in opposite orders, each by more than any stated margin, and it's otherwise too close to tell if one is within that margin. Signs are counted likewise. A percentage is null where the mean size is within the margin. Agreement between methods doesn't show that they're right.", "quantities": [{"quantity": "the reaction's enthalpy at 298 K, in kJ/mol", "methods_and_checks": ["Single points in def2-TZVPD in PySCF, on ωB97X-D3(BJ) structures (or in a few cases ωB97X-V's) that the learned potential OrbMol-v2 proposed, with harmonic thermal terms. Each is one reaction of free molecules in the gas, which was listed by rule, and the pair may react faster in another way. Against measurements on small molecules, ωB97M-V missed three of our five marks. Its reaction enthalpies are off by 7 kJ/mol on average (8%) in 27 cases with no transition metal, which passed, and by 20 (24%) in 14 with one, which missed. Its 16 rates of abstraction are off threefold on average, which passed. Its 12 other rates are off twentyfold, and their changes between like cases by 106%, which missed. The worst are its only two of transition metals: Ti(NMe2)4 with NH3 is ten million times too slow, for no known reason, and Fe(CO)4 with H2, which changes spin, 20,000 times too fast. Its 20 activation energies are off by 7 kJ/mol (42%), which missed. In that order CCSD(T), which lacks that Ti case, is off by 6%, 16%, elevenfold, eightfold and 21%. Four more cases have no calculated rate. Nearly all the rates are of silanes and germanes, and none is of Mo, W, Ru, Rh or Ir, nor of an exchange between centres, a silylation, an addition to an oxo or a transfer of O."], "members": [{"member": "Ir(hfac)(CO)2 + Si2H6 → IrH(CO)2 + CF3C(O)CHC(CF3)OSiH2SiH3 (hfac is hexafluoroacetylacetonate, C5HO2F6)", "note": "Its own record has doubts.", "ωB97M-V": 142.1, "PW6B95-D3(BJ)": 141.7, "PBE0-D3(BJ)": 149.5, "r²SCAN-D4": 159.0}, {"member": "Rh(hfac)(CO)2 + Si2H6 → RhH(CO)2 + CF3C(O)CHC(CF3)OSiH2SiH3 (hfac is hexafluoroacetylacetonate, C5HO2F6)", "ωB97M-V": 113.6, "PW6B95-D3(BJ)": 115.8, "PBE0-D3(BJ)": 122.7, "r²SCAN-D4": 140.2}], "agreement": {"margin": 4.0, "all methods": {"on_each_member's_sign": {"agree": 2, "disagree": 0}, "on_each_pair's_order": {"agree": 1, "disagree": 0}}, "PW6B95-D3(BJ) against ωB97M-V": {"on_each_member's_sign": {"agree": 2, "disagree": 0}, "on_each_pair's_order": {"agree": 1, "disagree": 0}, "mean_difference": 0.9, "mean_absolute_difference_as_percent_of_the_mean_size": 1.0, "mean_absolute_difference_in_changes_between_members_as_percent_of_their_mean_size": 9.1}, "PBE0-D3(BJ) against ωB97M-V": {"on_each_member's_sign": {"agree": 2, "disagree": 0}, "on_each_pair's_order": {"agree": 1, "disagree": 0}, "mean_difference": 8.25, "mean_absolute_difference_as_percent_of_the_mean_size": 6.5, "mean_absolute_difference_in_changes_between_members_as_percent_of_their_mean_size": 6.0}, "r²SCAN-D4 against ωB97M-V": {"on_each_member's_sign": {"agree": 2, "disagree": 0}, "on_each_pair's_order": {"agree": 1, "disagree": 0}, "mean_difference": 21.8, "mean_absolute_difference_as_percent_of_the_mean_size": 17.0, "mean_absolute_difference_in_changes_between_members_as_percent_of_their_mean_size": 34.0}}}]}